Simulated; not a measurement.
{"formula": "Zr2NiGeSi", "space_group": "C2/m", "property": "Bader charges", "method": {"name": "r²SCAN, with Bader's analysis of the density", "program": "our DFT code", "known_error": "In our tests on over 100 crystals, our DFT code's and VASP's mean charges of an element differed by 0.01 e in the median, and by about 0.3 e at most, in perchlorates, where our DFT code's match a calculation with all the electrons."}, "notes": ["Sites are numbered by element in the order of the structure's list, and are given only where an element's atoms differ by 0.05 e or more.", "A Bader charge is not an oxidation state: in a salt it's usually smaller, and in an alloy it also counts how the atoms share the space.", "Our own script averages the atoms' charges, and gives any maximum of the density on a bond between two like atoms of a non-metal or metalloid to those atoms.", "Electrons between the atoms, as in an electride, count as an atom's unless the density has a maximum there."], "structure": {"cell": {"a": 9.887, "b": 3.908, "c": 9.611, "beta": 118.04}, "sites": [["Zr", "4i", -0.0001, 0, 0.3292], ["Zr", "4i", 0.1893, 0, 0.1066], ["Ni", "4i", 0.2768, 0, 0.6391], ["Ge", "4i", 0.4782, 0, 0.1212], ["Si", "4i", 0.3551, 0, 0.4351]], "relaxed_in": "r²SCAN", "starting_structure": "a guess, made by putting other elements into another crystal's structure, and relaxing or resizing it with learned potentials"}, "values": {"mean_charges_e": {"Zr": 1.44, "Ni": -0.79, "Ge": -1.42, "Si": -0.67}, "charges_of_unlike_sites_e": {"Zr1": 1.51, "Zr2": 1.36}, "mean_basin_volumes_Å3": {"Zr": 14.9, "Ni": 14.4, "Ge": 21.5, "Si": 16.3}}, "ground_state": {"method": "r²SCAN", "program": "our DFT code", "energy_above_hull_meV_per_atom": 0, "magnetic_order": "none"}, "run_times": {"this_property": ["Our DFT code, r²SCAN single point with Bader charges (10 atoms, 540 k-points): 17 s on 16 vCPUs (AMD EPYC)."]}}